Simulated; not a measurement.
{"formula": "Sr5Ni2", "space_group": "C2/c", "property": "plasma frequency and Fermi velocity", "method": {"name": "r²SCAN", "program": "The DFT code and BoltzTraP2 26.3.1", "known_error": "In our tests on 28 metals, its plasma frequencies missed the measured ones by 13% in the median and were mostly too high, most of all in the magnets Fe and FeSn, at 1.7 and 2.6 times the measured."}, "notes": ["BoltzTraP2 interpolated the bands from 2482 irreducible k-points. The sums over the Fermi surface are at 300 K, without spin–orbit coupling. The plasma frequency is Drude's, unscreened. All electrons are taken to have one mean free path λ, which isn't calculated. Correlations that make electrons heavier are left out."], "values": {"plasma_frequency_eV": 1.93, "rms_fermi_velocity_1e5_m_per_s": 2.89, "resistivity_times_mean_free_path_1e-16_ohm_m2": 40.3, "lowest_plasma_frequency_eV": 1.64, "highest_plasma_frequency_eV": 2.09, "resistivity_times_mean_free_path_along_best_axis_1e-16_ohm_m2": 35.2, "resistivity_times_mean_free_path_along_worst_axis_1e-16_ohm_m2": 53.0}, "structure": {"cell": {"a": 17.774, "b": 7.12, "c": 7.967, "beta": 96.6}, "sites": [["Sr", "4e", 0, 0.0619, 0.25], ["Sr", "8f", 0.0934, 0.4102, 0.9108], ["Sr", "8f", 0.2118, 0.0762, 0.3232], ["Ni", "8f", 0.1137, 0.2129, 0.5861]], "relaxed_in": "r²SCAN", "starting_structure": "a guess, made by putting other elements into a known structure and scaling its cell"}, "ground_state": {"method": "r²SCAN", "program": "dft", "energy_above_hull_meV_per_atom": 115, "magnetic_order": "none"}, "notes_on_the_results": {"notes": ["The plasma frequency is 2.09 eV at 30° from the normal to the ab plane, 2.03 along b and 1.64 at 7° from [10−1], with a root mean square of 1.93. On their own k-mesh, these sums have 0.61 states per eV and atom at the Fermi level.", "The resistivity times λ is 35.2 × 10⁻¹⁶ Ω m² at 29° from the normal to the ab plane, 36.8 along b and 53.0 at 6° from [10−1], with a harmonic mean of 40.3."]}, "run_times": {"this_property": ["r²SCAN single point with band energies, 11 runs (14 atoms, 100 k-points): from 12 s (bands at 50 k-points) to 82 s (bands at 894 k-points) on 16 vCPUs (AMD EPYC), summing to 8.6 min.", "BoltzTraP2, band interpolation and Boltzmann transport, 5 runs (14 atoms, 7 bands): from 2 s (50 irreducible k-points) to 24 s (2,482 irreducible k-points) on 4 vCPUs (Intel Xeon), summing to 34 s.", "Together these used 2.3 vCPU-hours."]}}